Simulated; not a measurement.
{"formula": "Sc6Si5", "space_group": "Ibam", "property": "Bader charges", "method": {"name": "r²SCAN, with Bader's analysis of the density", "program": "our DFT code", "known_error": "In our tests on over 100 crystals, our DFT code's and VASP's mean charges of an element differed by 0.01 e in the median, and by about 0.3 e at most, in perchlorates, where our DFT code's match a calculation with all the electrons."}, "notes": ["Sites are numbered by element in the order of the structure's list, and are given only where an element's atoms differ by 0.05 e or more.", "A Bader charge is not an oxidation state: in a salt it's usually smaller, and in an alloy it also counts how the atoms share the space.", "Our own script averages the atoms' charges, and gives any maximum of the density on a bond between two like atoms of a non-metal or metalloid to those atoms.", "Electrons between the atoms, as in an electride, count as an atom's unless the density has a maximum there."], "values": {"mean_charges_e": {"Sc": 1.49, "Si": -1.78}, "charges_of_unlike_sites_e": {"Sc1": 1.44, "Sc2": 1.52, "Sc3": 1.49, "Si1": -1.72, "Si2": -1.52, "Si3": -2.07}, "mean_basin_volumes_Å3": {"Sc": 11.6, "Si": 27.7}}, "structure": {"cell": {"a": 8.242, "b": 17.545, "c": 5.752}, "sites": [["Sc", "8g", 0, 0.3076, 0.25], ["Sc", "8j", 0.1259, 0.138, 0], ["Sc", "8j", 0.2468, 0.44, 0], ["Si", "4a", 0, 0, 0.25], ["Si", "8j", 0.0817, 0.5675, 0], ["Si", "8j", 0.1952, 0.7918, 0]], "relaxed_in": "r²SCAN", "starting_structure": "a guess, made by putting other elements into another crystal's structure, and relaxing or resizing it with learned potentials"}, "ground_state": {"method": "r²SCAN", "program": "our DFT code", "energy_above_hull_meV_per_atom": 99, "magnetic_order": "none"}, "run_times": {"this_property": ["Our DFT code, r²SCAN single point with Bader charges (22 atoms, 240 k-points): 18 s on 16 vCPUs (AMD EPYC)."]}}